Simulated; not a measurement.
{"subject": "Diffusion of the Ni vacancy along the coincidence interface of Si-terminated NiSi2(111) with N-terminated TiN(111)", "series": ["Vacancies, alone or with a guest, diffusing along the coincidence interface of Si-terminated NiSi2(111) with N-terminated TiN(111), in which the moving element changes", "Diffusion of the Ni vacancy along interfaces of NiSi2 (fluorite), in which the liner or cap changes"], "method": "Plane-wave PAW r²SCAN, at a cutoff of 510 eV, with no spin–orbit coupling, zero-point energy, tunnelling or entropy. The periodic cell has 192 sites and one defect, 10.1 Å from its images. Its size is fixed, as are the atoms at its second interface, 16.2 Å away through the NiSi2 and 8.7 Å on the other side. The perfect crystal's cell has 96 sites, and meshes that are about as dense. A learned potential proposed the defect's forms and the hops between them, some of several atoms at once, from 4.5 Å into the NiSi2, where heights are negative, to 1.0 Å beyond the interface. An optimiser of ours then relaxed on r²SCAN's forces the forms that might be lowest, and the forms and saddles of the lowest routes, aiming at 0.03 eV/Å, on 4 k-points and with a Gaussian smearing of 0.25 eV. Those runs had no spin. Hops in which atoms pass from site to site in a ring round the cell, or that take an antisite about half its width from the rest of the defect, were left out. Each relaxed hop was traced from end to end, in steps that move no atom by more than about 1 Å, so a short one may have no points but its ends and its top. No frequencies were calculated. Each energy is a single point on 27 k-points, with a search for lower electronic states, extrapolated from a smearing of 0.15 eV. There the program solves a few k-points and interpolates to the rest, and the search's trials take a coarser mesh. The other methods are such single points on r²SCAN's deciding structures, on 27 k-points, scaled to their own volume of NiSi2: PBEsol (480 eV, lengths × 1.0007) and RPBE (480 eV, lengths × 1.0174). Lengths, charges and moments are r²SCAN's. A route is a chain of hops that carries the defect on without end, at least partly along the named direction, and its migration barrier is its highest point over that defect's lowest form. Either element could hop into the vacancy, making antisites near it (up to three in the search's starts), so the defect is any such group that lacks one Ni atom, and it travels whole. Routes that need a second vacancy are left out. The clean interface has the crystal's composition, and a strongly bound defect may mean that a real one doesn't. Each migration barrier counts from the lowest state in its own cell, so where the interface binds the mover it can have a higher one than the crystal and still carry more.", "known_errors": "In random cases without a gap, a second search, twice as hard and on another potential, changed the easiest direction's value by 0.03 eV on average (2% of the mean value), and by over 0.1 eV in 4 of 32, and the other direction's by 0.02 eV on average (1% of the mean value), and by over 0.1 eV in 3 of 32. In tests, mostly of metals' grain boundaries, a new search in a cell of about twice the area changed the easiest direction's value by 0.15 eV on average (8% of the mean value), and by over 0.1 eV in 7 of 12, and the other direction's by 0.13 eV on average (6% of the mean value), and by over 0.1 eV in 3 of 11. One ordered boundary or interface at 0 K isn't a real one, which is more disordered and has many routes. ", "lab_check": "This sort missed its lab check, of activation energies along wires' interfaces. Differences between liners or caps were off by 0.39 eV, or 128% of their measured size. Real liners and caps are often amorphous, and ours are crystals.", "clean_interface": {"method": "r²SCAN", "surface_cells_of_wire_and_partner": [7, 12], "angle_between_their_shortest_lattice_vectors_deg": 10.9, "wire_strain_percent": 0, "partner_principal_strains_percent": [-2.8, -2.8], "wire_thickness_A": 16.2, "partner_thickness_A": 8.8, "wire_atoms_in_a_full_layer": 21, "wire_atoms_added_at_the_interface": 3, "wires_outer_layers": [{"atoms": 24, "spacing_from_the_partners_first_layer_A": 2.59}], "pairs_across_the_interface": {"Ni-N": {"shortest_A": 3.07}, "Ni-Ti": {"shortest_A": 3.98}, "Si-N": {"shortest_A": 1.75, "within_2.18_A": {"pairs_per_nm2": 18.2, "mean_A": 1.8}}, "Si-Ti": {"shortest_A": 2.71, "within_3.25_A": {"pairs_per_nm2": 17.1, "mean_A": 2.85}}}, "a_layer_of_the_wire": "It has 3 planes, over which its values are means. The outermost plane is 1.34 Å from the partner's first layer.", "work_of_parting_one_layer_within_the_wire_J_m2": 2.46, "doubts": ["Some of these results are doubtful; see the notes after them."], "found_by": "learned potentials' searches over translations and the number of the wire's formula units, with the lowest forms relaxed in r²SCAN. The orientation and termination were chosen, and the interface was kept sharp.", "antisites": "The clean interface already has Si on a site of the crystal's Ni (1.7 Å from the plane) and Ni on a site of the crystal's Si (4.1 Å from the plane). Sites here are named by their atoms in the clean cell. So a guest or vacancy in such an atom's place is really on the other sublattice, and its binding includes that antisite's removal, while the other element in its place restores the crystal's order.", "notes_on_the_results": {"doubts": ["At this strain the bare N-terminated face is metastable. "]}}, "in_the_perfect_crystal": [{"defect": "the Ni vacancy", "searched": {"PET-MAD": {"starts": 76, "forms": 44, "paths": 133}, "r²SCAN": {"forms": 8, "paths": 4}}, "forms": [{"form": "A", "emptiest_Ni_site_before_it_was_emptied": {"neighbours_A": {"Si": [2.33, 2.33, 2.33, 2.33, 2.33, 2.33, 2.33, 2.33]}, "next_atom_beyond_those_A": 3.81, "Voronoi_volume_A3": 11.0}, "nearest_atom_to_that_site_now_A": 2.21, "over_the_lowest_form_eV": {"r²SCAN": 0.0}}, {"form": "B", "antisites": ["Si on Ni, 2.3 Å from the empty site"], "element_of_the_empty_site": "Si", "emptiest_Si_site_before_it_was_emptied": {"neighbours_A": {"Ni": [2.33, 2.33, 2.33, 2.33], "Si": [2.69, 2.69, 2.69, 2.69, 2.69, 2.69]}, "next_atom_beyond_those_A": 3.81, "Voronoi_volume_A3": 14.0}, "nearest_atom_to_that_site_now_A": 2.19, "over_the_lowest_form_eV": {"r²SCAN": 0.36}}, {"form": "C", "antisites": ["Si on Ni, 4.5 Å from the empty site"], "element_of_the_empty_site": "Si", "emptiest_Si_site_before_it_was_emptied": {"neighbours_A": {"Ni": [2.33, 2.33, 2.33, 2.33], "Si": [2.69, 2.69, 2.69, 2.69, 2.69, 2.69]}, "next_atom_beyond_those_A": 3.81, "Voronoi_volume_A3": 14.0}, "nearest_atom_to_that_site_now_A": 2.42, "over_the_lowest_form_eV": {"r²SCAN": 0.92}}, {"form": "D", "antisites": ["Ni on Si, 2.3 Å from the empty site", "Si on Ni, 3.8 Å from the empty site"], "element_of_the_empty_site": "Ni", "emptiest_Ni_site_before_it_was_emptied": {"neighbours_A": {"Si": [2.33, 2.33, 2.33, 2.33, 2.33, 2.33, 2.33, 2.33]}, "next_atom_beyond_those_A": 3.81, "Voronoi_volume_A3": 11.0}, "nearest_atom_to_that_site_now_A": 1.92, "over_the_lowest_form_eV": {"r²SCAN": 1.37}}, {"form": "E", "antisites": ["Ni on Si, 2.7 Å from the empty site", "Si on Ni, 2.3 Å from the empty site", "Si on Ni, 2.3 Å from the empty site"], "element_of_the_empty_site": "Si", "emptiest_Si_site_before_it_was_emptied": {"neighbours_A": {"Ni": [2.33, 2.33, 2.33, 2.33], "Si": [2.69, 2.69, 2.69, 2.69, 2.69, 2.69]}, "next_atom_beyond_those_A": 3.81, "Voronoi_volume_A3": 14.0}, "nearest_atom_to_that_site_now_A": 2.0, "over_the_lowest_form_eV": {"r²SCAN": 1.41}}, {"form": "F", "antisites": ["Ni on Si, 2.3 Å from the empty site", "Si on Ni, 3.8 Å from the empty site"], "element_of_the_empty_site": "Ni", "emptiest_Ni_site_before_it_was_emptied": {"neighbours_A": {"Si": [2.33, 2.33, 2.33, 2.33, 2.33, 2.33, 2.33, 2.33]}, "next_atom_beyond_those_A": 3.81, "Voronoi_volume_A3": 11.0}, "nearest_atom_to_that_site_now_A": 1.97, "over_the_lowest_form_eV": {"r²SCAN": 1.61}}, {"form": "G", "antisites": ["Ni on Si, 4.5 Å from the empty site", "Si on Ni, 3.8 Å from the empty site"], "element_of_the_empty_site": "Ni", "emptiest_Ni_site_before_it_was_emptied": {"neighbours_A": {"Si": [2.33, 2.33, 2.33, 2.33, 2.33, 2.33, 2.33, 2.33]}, "next_atom_beyond_those_A": 3.81, "Voronoi_volume_A3": 11.0}, "nearest_atom_to_that_site_now_A": 2.13, "over_the_lowest_form_eV": {"r²SCAN": 1.81}}, {"form": "H", "antisites": ["Ni on Si, 4.5 Å from the empty site", "Si on Ni, 3.8 Å from the empty site"], "element_of_the_empty_site": "Ni", "emptiest_Ni_site_before_it_was_emptied": {"neighbours_A": {"Si": [2.33, 2.33, 2.33, 2.33, 2.33, 2.33, 2.33, 2.33]}, "next_atom_beyond_those_A": 3.81, "Voronoi_volume_A3": 11.0}, "nearest_atom_to_that_site_now_A": 2.07, "over_the_lowest_form_eV": {"r²SCAN": 2.13}}], "main_hops": [{"hop": 1, "between_forms": ["D", "E"], "atoms_that_move_A": [["Si", 1.59]], "Si_at_the_top": {"neighbours_A": {"Ni": [2.18], "Si": [2.32, 2.33]}, "next_atom_beyond_those_A": 2.66, "Voronoi_volume_A3": 15.7, "Bader_charge_e": 0.26}, "top_over_its_two_ends_eV": {"r²SCAN": [0.27, 0.23]}, "top_over_the_lowest_form_eV": {"r²SCAN": 1.64}}, {"hop": 2, "between_forms": ["A", "D"], "atoms_that_move_A": [["Si", 2.18], ["Ni", 2.17]], "Si_at_the_top": {"neighbours_A": {"Si": [2.36, 2.36, 2.37, 2.48, 2.49, 2.54, 2.6], "Ni": [2.74]}, "next_atom_beyond_those_A": 3.69, "Voronoi_volume_A3": 13.6, "Bader_charge_e": 0.2}, "top_over_its_two_ends_eV": {"r²SCAN": [2.23, 0.86]}, "top_over_the_lowest_form_eV": {"r²SCAN": 2.23}}], "lowest_route_in_any_direction": {"hops_in_a_repeat": 4, "repeat_A": 3.8, "highest_hop": 2, "migration_barrier_eV": {"r²SCAN": 2.23, "PBEsol": 2.14, "RPBE": 1.84}}}], "at_the_interface": [{"defect": "the Ni vacancy", "searched": {"PET-MAD": {"starts": 790, "forms": 357, "paths": 775}, "r²SCAN": {"forms": 16, "paths": 7, "further_tops_looked_at": 15}}, "forms": [{"form": "A", "antisites": ["Si on Ni, 4.1 Å from the empty site"], "atoms_between_sites": ["Si", "Si"], "element_of_the_empty_site": "Si", "emptiest_Si_site_before_it_was_emptied": {"height_A": -1.97, "neighbours_A": {"Ni": [2.2, 2.23, 2.28], "Si": [2.38, 2.49, 2.59, 2.59, 2.68]}, "next_atom_beyond_those_A": 3.04, "Voronoi_volume_A3": 13.6}, "nearest_atom_to_that_site_now_A": 2.15, "host_atoms_well_off_their_sites": 1, "over_the_lowest_form_eV": {"r²SCAN": 0.0}}, {"form": "B", "antisites": ["Si on Ni, 2.1 Å from the empty site"], "atoms_between_sites": ["Si"], "element_of_the_empty_site": "Si", "emptiest_Si_site_before_it_was_emptied": {"height_A": -0.13, "neighbours_A": {"N": [1.77, 1.8, 1.81], "Ni": [2.12]}, "next_atom_beyond_those_A": 2.65, "Voronoi_volume_A3": 10.4}, "nearest_atom_to_that_site_now_A": 1.89, "over_the_lowest_form_eV": {"r²SCAN": 0.2}}, {"form": "C", "antisites": ["Ni on Si, 2.2 Å from the empty site", "Si on Ni, 2.6 Å from the empty site"], "element_of_the_empty_site": "Ni", "emptiest_Ni_site_before_it_was_emptied": {"height_A": -2.26, "neighbours_A": {"Si": [2.12, 2.24, 2.25, 2.26, 2.37], "Ni": [2.51, 2.53, 2.63]}, "next_atom_beyond_those_A": 3.33, "Voronoi_volume_A3": 11.8}, "nearest_atom_to_that_site_now_A": 1.74, "over_the_lowest_form_eV": {"r²SCAN": 0.56}}, {"form": "D", "atoms_between_sites": ["Si", "Si", "Si"], "element_of_the_empty_site": "Si", "emptiest_Si_site_before_it_was_emptied": {"height_A": -1.97, "neighbours_A": {"Ni": [2.2, 2.23, 2.28], "Si": [2.38, 2.49, 2.59, 2.59, 2.68]}, "next_atom_beyond_those_A": 3.04, "Voronoi_volume_A3": 13.6}, "nearest_atom_to_that_site_now_A": 2.22, "host_atoms_well_off_their_sites": 2, "over_the_lowest_form_eV": {"r²SCAN": 0.58}}, {"form": "E", "emptiest_Ni_site_before_it_was_emptied": {"height_A": -2.26, "neighbours_A": {"Si": [2.12, 2.24, 2.25, 2.26, 2.37], "Ni": [2.51, 2.53, 2.63]}, "next_atom_beyond_those_A": 3.33, "Voronoi_volume_A3": 11.8}, "nearest_atom_to_that_site_now_A": 1.32, "host_atoms_well_off_their_sites": 1, "over_the_lowest_form_eV": {"r²SCAN": 0.65}}, {"form": "F", "atoms_between_sites": ["Si", "Si", "Si"], "element_of_the_empty_site": "Si", "emptiest_Si_site_before_it_was_emptied": {"height_A": -0.13, "neighbours_A": {"N": [1.77, 1.8, 1.81], "Ni": [2.12]}, "next_atom_beyond_those_A": 2.65, "Voronoi_volume_A3": 10.4}, "nearest_atom_to_that_site_now_A": 1.88, "host_atoms_well_off_their_sites": 2, "over_the_lowest_form_eV": {"r²SCAN": 0.7}}, {"form": "G", "antisites": ["Si on Ni, 2.2 Å from the empty site"], "element_of_the_empty_site": "Si", "emptiest_Si_site_before_it_was_emptied": {"height_A": -1.97, "neighbours_A": {"Ni": [2.2, 2.23, 2.28], "Si": [2.38, 2.49, 2.59, 2.59, 2.68]}, "next_atom_beyond_those_A": 3.04, "Voronoi_volume_A3": 13.6}, "nearest_atom_to_that_site_now_A": 2.1, "over_the_lowest_form_eV": {"r²SCAN": 0.91}}, {"form": "H", "antisites": ["Si on Ni, 2.2 Å from the empty site"], "atoms_between_sites": ["Si"], "element_of_the_empty_site": "Si", "emptiest_Si_site_before_it_was_emptied": {"height_A": -1.97, "neighbours_A": {"Ni": [2.2, 2.23, 2.28], "Si": [2.38, 2.49, 2.59, 2.59, 2.68]}, "next_atom_beyond_those_A": 3.04, "Voronoi_volume_A3": 13.6}, "nearest_atom_to_that_site_now_A": 2.07, "host_atoms_well_off_their_sites": 1, "over_the_lowest_form_eV": {"r²SCAN": 0.95}}, {"form": "I", "emptiest_Ni_site_before_it_was_emptied": {"height_A": -2.26, "neighbours_A": {"Si": [2.12, 2.24, 2.25, 2.26, 2.37], "Ni": [2.51, 2.53, 2.63]}, "next_atom_beyond_those_A": 3.33, "Voronoi_volume_A3": 11.8}, "nearest_atom_to_that_site_now_A": 1.96, "over_the_lowest_form_eV": {"r²SCAN": 1.01}}, {"form": "J", "emptiest_Ni_site_before_it_was_emptied": {"height_A": -2.28, "neighbours_A": {"Si": [2.28, 2.28, 2.29, 2.29, 2.34, 2.45, 2.54], "Ni": [2.51]}, "next_atom_beyond_those_A": 3.14, "Voronoi_volume_A3": 11.7}, "nearest_atom_to_that_site_now_A": 1.77, "host_atoms_well_off_their_sites": 1, "over_the_lowest_form_eV": {"r²SCAN": 1.06}}, {"form": "K", "emptiest_Ni_site_before_it_was_emptied": {"height_A": -2.32, "neighbours_A": {"Si": [2.19, 2.23, 2.27, 2.27, 2.36, 2.38, 2.69]}, "next_atom_beyond_those_A": 3.34, "Voronoi_volume_A3": 12.5}, "nearest_atom_to_that_site_now_A": 1.59, "over_the_lowest_form_eV": {"r²SCAN": 1.22}}, {"form": "L", "emptiest_Ni_site_before_it_was_emptied": {"height_A": -2.24, "neighbours_A": {"Si": [2.23, 2.27, 2.29, 2.34, 2.34, 2.44], "Ni": [2.53]}, "next_atom_beyond_those_A": 3.07, "Voronoi_volume_A3": 12.7}, "nearest_atom_to_that_site_now_A": 2.02, "over_the_lowest_form_eV": {"r²SCAN": 1.69}}, {"form": "M", "antisites": ["Ni on Si, 2.3 Å from the empty site"], "atoms_between_sites": ["Si", "Si", "Si"], "element_of_the_empty_site": "Ni", "emptiest_Ni_site_before_it_was_emptied": {"height_A": -2.28, "neighbours_A": {"Si": [2.28, 2.28, 2.29, 2.29, 2.34, 2.45, 2.54], "Ni": [2.51]}, "next_atom_beyond_those_A": 3.14, "Voronoi_volume_A3": 11.7}, "nearest_atom_to_that_site_now_A": 1.83, "host_atoms_well_off_their_sites": 1, "over_the_lowest_form_eV": {"r²SCAN": 1.83}}, {"form": "N", "emptiest_Ni_site_before_it_was_emptied": {"height_A": -2.32, "neighbours_A": {"Si": [2.19, 2.23, 2.27, 2.27, 2.36, 2.38, 2.69]}, "next_atom_beyond_those_A": 3.34, "Voronoi_volume_A3": 12.5}, "nearest_atom_to_that_site_now_A": 1.77, "host_atoms_well_off_their_sites": 1, "over_the_lowest_form_eV": {"r²SCAN": 2.04}}], "main_hops": [{"hop": 1, "between_forms": ["M", "J"], "atoms_that_move_A": [["Ni", 1.87], ["Si", 1.46]], "Ni_at_the_top": {"height_A": -2.2, "neighbours_A": {"Si": [2.2, 2.21, 2.22, 2.29, 2.42]}, "next_atom_beyond_those_A": 2.78, "Voronoi_volume_A3": 14.0, "Bader_charge_e": -0.66}, "top_over_its_two_ends_eV": {"r²SCAN": [0.46, 1.23]}, "top_over_the_lowest_form_eV": {"r²SCAN": 2.29}}, {"hop": 2, "between_forms": ["N", "K"], "atoms_that_move_A": [["Si", 1.99], ["Si", 0.98]], "Si_at_the_top": {"height_A": -1.13, "neighbours_A": {"N": [1.84], "Ni": [2.16], "Si": [2.33]}, "next_atom_beyond_those_A": 2.54, "Voronoi_volume_A3": 13.7, "Bader_charge_e": 1.08}, "top_over_its_two_ends_eV": {"r²SCAN": [0.38, 1.2]}, "top_over_the_lowest_form_eV": {"r²SCAN": 2.42}}, {"hop": 3, "between_forms": ["I", "L"], "atoms_that_move_A": [["Ni", 2.49]], "Ni_at_the_top": {"height_A": -2.08, "neighbours_A": {"Si": [2.18, 2.2, 2.27]}, "next_atom_beyond_those_A": 2.57, "Voronoi_volume_A3": 14.6, "Bader_charge_e": -0.47}, "top_over_its_two_ends_eV": {"r²SCAN": [1.49, 0.81]}, "top_over_the_lowest_form_eV": {"r²SCAN": 2.5}}, {"hop": 4, "between_forms": ["K", "L"], "atoms_that_move_A": [["Ni", 3.49]], "Ni_at_the_top": {"height_A": -2.18, "neighbours_A": {"Si": [2.2, 2.21, 2.26, 2.49, 2.63, 2.64], "Ni": [2.57]}, "next_atom_beyond_those_A": 3.03, "Voronoi_volume_A3": 13.5, "Bader_charge_e": -0.55}, "top_over_its_two_ends_eV": {"r²SCAN": [1.33, 0.86]}, "top_over_the_lowest_form_eV": {"r²SCAN": 2.55}}], "lowest_route_along_[-101]": {"hops_in_a_repeat": 7, "repeat_A": {"[-101]": 1.9, "[1-21]": 9.89}, "highest_hop": 4, "migration_barrier_eV": {"r²SCAN": 2.55, "PBEsol": 2.31, "RPBE": 2.05}}, "lowest_route_along_[1-21]": {"hops_in_a_repeat": 7, "repeat_A": {"[-101]": 1.9, "[1-21]": 9.89}, "highest_hop": 4, "migration_barrier_eV": {"r²SCAN": 2.55, "PBEsol": 2.31, "RPBE": 2.05}}}], "result": {"in the perfect crystal": {"migration_barrier_eV": {"r²SCAN": 2.23, "PBEsol": 2.14, "RPBE": 1.84}}, "along [-101]": {"migration_barrier_eV": {"r²SCAN": 2.55, "PBEsol": 2.31, "RPBE": 2.05}}, "along [1-21]": {"migration_barrier_eV": {"r²SCAN": 2.55, "PBEsol": 2.31, "RPBE": 2.05}}, "segregation_energy_eV_negative_if_bound": {"r²SCAN": -1.88, "PBEsol": -1.68, "RPBE": -1.47}, "easiest_top_over_the_lowest_state_in_the_perfect_crystal_eV": {"r²SCAN": 0.67, "PBEsol": 0.63, "RPBE": 0.58}, "easiest_direction_less_the_perfect_crystal_eV": {"r²SCAN": 0.33, "PBEsol": 0.17, "RPBE": 0.21}, "agreement": "The methods agree on the sign. In r²SCAN, PBEsol and RPBE the migration barrier is higher along the interface. They span 0.16 eV, or 48% of the largest.", "with_the_segregation_energy_counted": {"about": "That difference plus the segregation energy is the change in the activation energy of the flux that this defect carries, while it's dilute and in equilibrium with the perfect crystal. A strongly bound one soon fills its sites, and then gains less. Another defect may carry more.", "easiest_direction_less_the_perfect_crystal_eV": {"r²SCAN": -1.55, "PBEsol": -1.51, "RPBE": -1.26}, "agreement": "The methods agree on the sign. In r²SCAN, PBEsol and RPBE that flux has a lower activation energy along the interface. They span 0.29 eV, or 19% of the largest."}, "log10_rates": {"about": "The common logarithm of (kT/h) exp(−E/kT), per second, with that migration barrier as E. The prefactor is assumed, and entropies and correlation are left out, so it may be off by a few powers of ten. It's for a defect that is already there.", "at_100_C": {"easiest direction": {"r²SCAN": -21.5, "PBEsol": -18.3, "RPBE": -14.8, "spread": 6.7}, "perfect crystal": {"r²SCAN": -17.2, "PBEsol": -16.0, "RPBE": -12.0, "spread": 5.2}}, "at_400_C": {"easiest direction": {"r²SCAN": -5.9, "PBEsol": -4.1, "RPBE": -2.2, "spread": 3.7}, "perfect crystal": {"r²SCAN": -3.5, "PBEsol": -2.9, "RPBE": -0.6, "spread": 2.9}}}}, "structures": {"of": "the Ni vacancy, at the interface, relaxed in r²SCAN", "cell_A": [[9.52, 3.2978, 0.0], [-7.616, 6.5957, 0.0], [-0.0159, -0.3525, 24.9285]], "interface_at_z_A": 12.46, "symbols": "Si Si Si Si Si Si Si Si Si Si Si Si Si Si Ti Ti Ti Ti Ti Ti Ti Ti Ti Ti Ti Ti N N N N N N N N N N N N Ni Ni Ni Ni Ni Ni Ni Si Si Si Si Si Si Si Si Si Si Si Si Si Si Si Si Si Si Si Si Si Si Si Si Si Si Si Si Si Si Si Si Si Si Si Si Si Si Si Si Si Si Si Si Si Si Si Si Si Si Si Si Si Si Si Si N N N N N N N N N N N N Ti Ti Ti Ti Ti Ti Ti Ti Ti Ti Ti Ti N N N N N N N N N N N N Ti Ti Ti Ti Ti Ti Ti Ti Ti Ti Ti Ti N N N N N N N N N N N N Si Si Ni Ni Ni Ni Ni Ni Ni Ni Ni Ni Ni Ni Ni Ni Ni Ni Ni Ni Ni Ni Ni Ni Ni Ni Ni Ni Ni Ni", "lowest_form_A": [[1.0, 1.16, 21.71], [-1.19, 4.04, 21.7], [-3.01, 7.75, 22.14], [2.37, 4.49, 21.7], [0.58, 7.6, 22.14], [6.54, 4.21, 22.14], [-4.98, 4.33, 21.5], [-1.14, 2.09, 23.43], [-3.08, 5.34, 23.52], [2.66, 2.15, 23.44], [0.7, 5.42, 23.44], [6.45, 2.12, 23.49], [4.48, 5.47, 23.52], [2.72, 8.74, 23.53], [-2.5, 2.22, 19.36], [-6.32, 5.46, 19.35], [0.31, 1.66, 19.23], [-0.45, 4.38, 19.2], [-3.35, 4.91, 19.34], [3.21, 0.94, 19.36], [2.29, 3.66, 19.22], [-1.45, 7.04, 19.39], [5.09, 3.2, 19.42], [4.21, 5.91, 19.36], [1.45, 6.53, 19.36], [8.03, 2.76, 19.42], [-0.89, 2.81, 20.39], [-4.71, 5.87, 20.61], [1.9, 2.04, 20.4], [1.16, 4.83, 20.39], [-1.69, 5.34, 20.52], [4.81, 1.48, 20.46], [3.75, 4.26, 20.56], [0.18, 7.63, 20.46], [6.7, 3.86, 20.46], [-3.79, 3.32, 20.61], [3.06, 7.09, 20.62], [0.1, 0.09, 20.56], [8.43, 3.16, 22.92], [-3.13, 3.18, 22.68], [-4.91, 6.49, 22.68], [0.74, 3.22, 22.9], [-1.25, 6.49, 22.94], [4.56, 3.31, 22.92], [2.63, 6.59, 22.68], [-4.92, 6.83, 0.07], [0.77, 3.55, 0.18], [-1.16, 6.81, 0.21], [4.55, 3.61, 0.2], [2.68, 6.9, 0.06], [8.44, 3.56, 0.2], [-3.07, 3.55, 0.06], [0.76, 1.37, 1.68], [-1.12, 4.66, 1.67], [-3.03, 7.93, 1.71], [2.68, 4.64, 1.66], [0.78, 7.96, 1.68], [6.46, 4.66, 1.68], [-4.94, 4.66, 1.76], [-3.04, 5.73, 3.29], [2.69, 2.43, 3.26], [0.79, 5.74, 3.24], [6.49, 2.44, 3.26], [4.6, 5.78, 3.27], [2.69, 9.04, 3.29], [-1.13, 2.45, 3.25], [-4.97, 6.87, 4.87], [0.79, 3.55, 4.78], [-1.12, 6.81, 4.84], [4.61, 3.55, 4.8], [2.68, 6.83, 4.8], [8.39, 3.55, 4.79], [-3.0, 3.54, 4.8], [-1.1, 4.57, 6.42], [-3.04, 7.92, 6.4], [2.74, 4.65, 6.34], [0.78, 7.88, 6.36], [6.55, 4.66, 6.41], [-4.93, 4.66, 6.43], [0.7, 1.39, 6.48], [-3.06, 5.71, 7.94], [2.71, 2.49, 7.95], [0.83, 5.76, 7.95], [6.47, 2.41, 7.89], [4.61, 5.74, 7.92], [2.66, 8.98, 7.93], [-1.15, 2.55, 11.57], [0.75, 3.63, 9.3], [-1.19, 6.85, 9.53], [4.56, 3.53, 9.51], [2.71, 6.81, 9.6], [8.27, 3.54, 9.32], [-2.89, 3.46, 9.38], [-4.96, 6.81, 9.61], [-1.15, 4.92, 11.27], [4.59, 1.46, 11.23], [2.29, 3.65, 12.23], [0.52, 7.8, 11.26], [6.51, 4.34, 11.36], [-3.51, 4.96, 12.22], [0.52, 1.48, 10.42], [-4.76, 5.88, 13.07], [-0.91, 2.65, 13.29], [-1.91, 5.3, 13.0], [4.79, 1.55, 13.02], [2.03, 2.24, 13.27], [1.14, 4.74, 13.11], [0.17, 7.63, 13.02], [3.77, 4.45, 13.06], [3.05, 7.13, 13.06], [0.2, -0.14, 13.27], [6.68, 3.87, 13.1], [-3.85, 3.36, 13.07], [-5.01, 4.35, 14.54], [-1.18, 0.94, 14.26], [-2.16, 3.74, 14.41], [-3.06, 6.61, 14.32], [1.71, 0.6, 14.34], [0.67, 3.22, 14.35], [-0.22, 5.95, 14.17], [3.66, 2.67, 14.34], [2.55, 5.46, 14.43], [1.6, 8.14, 14.37], [6.44, 2.11, 14.16], [5.49, 4.84, 14.38], [-3.4, 4.9, 15.6], [0.39, 1.57, 15.57], [-0.57, 4.35, 15.54], [-1.48, 7.08, 15.5], [3.29, 1.03, 15.58], [2.32, 3.79, 15.6], [1.32, 6.53, 15.58], [5.19, 3.22, 15.57], [4.2, 5.97, 15.62], [-6.27, 5.45, 15.64], [7.99, 2.68, 15.55], [-2.48, 2.1, 15.58], [-3.76, 3.23, 16.86], [0.1, -0.09, 16.83], [-0.88, 2.67, 16.8], [-1.84, 5.43, 16.79], [-4.64, 5.97, 16.85], [2.02, 2.13, 16.81], [1.01, 4.9, 16.79], [4.85, 1.58, 16.83], [3.91, 4.37, 16.84], [2.94, 7.08, 16.87], [0.09, 7.63, 16.81], [6.73, 3.78, 16.84], [-2.14, 3.8, 18.04], [1.66, 0.48, 18.05], [0.72, 3.22, 17.98], [-0.21, 6.02, 18.06], [-3.06, 6.54, 18.09], [3.61, 2.64, 18.07], [2.63, 5.42, 18.06], [6.44, 2.13, 18.13], [5.47, 4.86, 18.11], [-5.0, 4.34, 18.1], [1.65, 8.2, 18.1], [-1.23, 1.03, 18.07], [4.19, 5.98, 12.22], [-6.39, 5.49, 12.26], [2.72, 9.06, 0.98], [-1.17, 2.47, 0.92], [-3.06, 5.72, 0.97], [2.69, 2.41, 0.92], [0.8, 5.78, 0.91], [6.48, 2.46, 0.91], [4.56, 5.81, 0.96], [-4.93, 4.66, 4.11], [0.77, 1.36, 4.01], [-1.11, 4.65, 3.99], [-3.02, 7.92, 4.06], [2.71, 4.64, 3.98], [0.77, 7.93, 4.01], [6.49, 4.64, 4.0], [-3.03, 3.55, 7.06], [-4.97, 6.88, 7.18], [0.87, 3.6, 7.03], [-1.13, 6.79, 7.15], [4.62, 3.53, 7.08], [2.7, 6.82, 7.09], [8.38, 3.44, 7.04], [-1.01, 2.39, 8.39], [-3.04, 5.7, 10.19], [2.62, 2.54, 10.24], [0.69, 5.73, 10.21], [6.46, 2.42, 10.15], [4.72, 5.7, 10.15], [0.61, -0.83, 10.19]], "top_of_the_easiest_route_A": [[1.0, 1.16, 21.71], [-1.19, 4.04, 21.7], [-3.01, 7.75, 22.14], [2.37, 4.49, 21.7], [0.58, 7.6, 22.14], [6.54, 4.21, 22.14], [-4.98, 4.33, 21.5], [-1.14, 2.09, 23.43], [-3.08, 5.34, 23.52], [2.66, 2.15, 23.44], [0.7, 5.42, 23.44], [6.45, 2.12, 23.49], [4.48, 5.47, 23.52], [2.72, 8.74, 23.53], [-2.5, 2.22, 19.36], [-6.32, 5.46, 19.35], [0.31, 1.66, 19.23], [-0.45, 4.38, 19.2], [-3.35, 4.91, 19.34], [3.21, 0.94, 19.36], [2.29, 3.66, 19.22], [-1.45, 7.04, 19.39], [5.09, 3.2, 19.42], [4.21, 5.91, 19.36], [1.45, 6.53, 19.36], [8.03, 2.76, 19.42], [-0.89, 2.81, 20.39], [-4.71, 5.87, 20.61], [1.9, 2.04, 20.4], [1.16, 4.83, 20.39], [-1.69, 5.34, 20.52], [4.81, 1.48, 20.46], [3.75, 4.26, 20.56], [0.18, 7.63, 20.46], [6.7, 3.86, 20.46], [-3.79, 3.32, 20.61], [3.06, 7.09, 20.62], [0.1, 0.09, 20.56], [8.43, 3.16, 22.92], [-3.13, 3.18, 22.68], [-4.91, 6.49, 22.68], [0.74, 3.22, 22.9], [-1.25, 6.49, 22.94], [4.56, 3.31, 22.92], [2.63, 6.59, 22.68], [-4.96, 6.83, 0.06], [0.71, 3.55, 0.18], [-1.22, 6.8, 0.21], [4.49, 3.6, 0.2], [2.62, 6.89, 0.06], [8.38, 3.56, 0.2], [-3.13, 3.55, 0.06], [0.69, 1.37, 1.68], [-1.19, 4.65, 1.7], [-3.11, 7.93, 1.68], [2.6, 4.63, 1.67], [0.71, 7.96, 1.68], [6.4, 4.66, 1.68], [-5.02, 4.65, 1.74], [-3.16, 5.72, 3.29], [2.57, 2.43, 3.24], [0.67, 5.73, 3.26], [6.37, 2.44, 3.24], [4.48, 5.76, 3.27], [2.57, 9.04, 3.27], [-1.25, 2.44, 3.25], [-5.09, 6.86, 4.82], [0.68, 3.53, 4.84], [-1.26, 6.82, 4.79], [4.49, 3.54, 4.82], [2.55, 6.81, 4.79], [8.26, 3.55, 4.8], [-3.16, 3.52, 4.8], [-1.28, 4.48, 6.48], [-3.2, 7.92, 6.34], [2.58, 4.63, 6.34], [0.58, 7.89, 6.34], [6.38, 4.65, 6.43], [-5.15, 4.66, 6.38], [0.52, 1.39, 6.44], [-3.26, 5.76, 7.86], [2.56, 2.43, 8.05], [0.54, 5.72, 7.89], [6.32, 2.41, 7.9], [4.28, 5.66, 8.18], [2.5, 9.02, 7.87], [-1.54, 2.64, 10.7], [0.84, 3.65, 9.49], [-1.32, 6.86, 9.47], [4.29, 3.35, 9.56], [2.27, 6.86, 9.4], [8.19, 3.54, 9.41], [-3.15, 3.66, 9.26], [-5.22, 7.05, 9.54], [-1.49, 5.01, 11.34], [4.7, 1.28, 11.29], [2.29, 4.0, 12.21], [0.42, 7.85, 11.25], [6.43, 4.27, 11.51], [-5.12, 4.26, 10.41], [0.44, 1.64, 12.26], [-4.78, 5.96, 13.22], [-0.73, 2.56, 13.23], [-1.76, 5.34, 13.06], [4.79, 1.54, 13.02], [1.94, 2.35, 12.96], [1.15, 4.86, 13.23], [0.19, 7.69, 13.03], [3.8, 4.46, 13.14], [3.07, 7.15, 13.14], [0.28, 0.03, 13.11], [6.75, 3.82, 13.18], [-3.82, 3.16, 13.25], [-4.93, 4.33, 14.46], [-1.22, 0.99, 14.36], [-2.14, 3.71, 14.21], [-3.1, 6.47, 14.18], [1.74, 0.5, 14.51], [0.72, 3.29, 14.43], [-0.18, 5.98, 14.16], [3.64, 2.66, 14.3], [2.63, 5.53, 14.47], [1.63, 8.19, 14.37], [6.44, 2.09, 14.21], [5.5, 4.82, 14.42], [-3.34, 4.87, 15.56], [0.41, 1.58, 15.61], [-0.55, 4.36, 15.53], [-1.48, 7.07, 15.48], [3.33, 1.03, 15.56], [2.34, 3.78, 15.6], [1.34, 6.58, 15.59], [5.17, 3.18, 15.58], [4.22, 5.98, 15.66], [-6.25, 5.46, 15.64], [8.0, 2.68, 15.58], [-2.45, 2.12, 15.58], [-3.72, 3.23, 16.84], [0.09, -0.06, 16.86], [-0.86, 2.67, 16.8], [-1.8, 5.44, 16.75], [-4.61, 5.98, 16.84], [2.02, 2.13, 16.83], [1.05, 4.92, 16.81], [4.85, 1.56, 16.82], [3.91, 4.33, 16.86], [2.96, 7.13, 16.88], [0.12, 7.64, 16.83], [6.73, 3.76, 16.85], [-2.13, 3.81, 18.04], [1.67, 0.47, 18.06], [0.72, 3.24, 17.98], [-0.2, 6.02, 18.06], [-3.04, 6.52, 18.09], [3.61, 2.63, 18.08], [2.65, 5.43, 18.06], [6.44, 2.12, 18.14], [5.48, 4.86, 18.11], [-4.97, 4.34, 18.11], [1.66, 8.2, 18.11], [-1.24, 1.04, 18.08], [4.39, 5.92, 12.15], [-6.2, 5.43, 12.31], [2.65, 9.06, 0.96], [-1.24, 2.47, 0.91], [-3.12, 5.71, 0.97], [2.62, 2.41, 0.91], [0.74, 5.77, 0.92], [6.42, 2.46, 0.9], [4.49, 5.79, 0.96], [-5.07, 4.65, 4.06], [0.64, 1.36, 4.01], [-1.23, 4.62, 4.05], [-3.15, 7.93, 4.0], [2.58, 4.62, 3.98], [0.66, 7.93, 4.0], [6.37, 4.63, 4.0], [-3.32, 3.53, 7.05], [-5.14, 6.87, 7.11], [0.73, 3.56, 7.12], [-1.33, 6.77, 7.08], [4.46, 3.5, 7.1], [2.49, 6.81, 7.08], [8.21, 3.44, 7.06], [-1.29, 2.44, 8.3], [-3.3, 5.89, 10.12], [2.87, 4.88, 10.28], [0.46, 5.76, 10.2], [6.31, 2.45, 10.17], [2.5, 8.95, 10.18], [0.37, 1.58, 10.12]]}, "run_times": ["search for forms and paths on the learned potential PET-MAD (191 atoms): 11,941 s on 16 vCPUs (AMD EPYC).", "r²SCAN relaxations of forms, paths and saddles in the DFT code, 40 runs (95 to 191 atoms): 139 to 7,423 s each on 8 vCPUs (AMD EPYC, AMD EPYC 9755, Intel Xeon).", "search for forms and paths on the learned potential PET-MAD, 11 runs (95 to 191 atoms): 3 to 2,131 s each on 8 vCPUs (AMD EPYC, Intel Xeon).", "r²SCAN single point, with a search for lower electronic states, in the DFT code, 18 runs (191 atoms): 47 to 58 s each on one H100.", "PBEsol stresses of the perfect crystal, for its lattice, in the DFT code (3 atoms): 6 s on 16 vCPUs (AMD EPYC).", "PBEsol single point, with a search for lower electronic states, in the DFT code, 3 runs (191 atoms): 25 to 28 s each on one H100.", "RPBE stresses of the perfect crystal, for its lattice, in the DFT code (3 atoms): 6 s on 16 vCPUs (AMD EPYC).", "RPBE single point, with a search for lower electronic states, in the DFT code, 3 runs (191 atoms): 26 to 33 s each on one H100.", "r²SCAN single point, with a search for lower electronic states, in the DFT code (192 atoms): 2,905 s on 16 vCPUs (Intel Xeon).", "PBEsol single point, with a search for lower electronic states, in the DFT code (192 atoms): 365 s on 16 vCPUs (AMD EPYC).", "RPBE single point, with a search for lower electronic states, in the DFT code (192 atoms): 1,283 s on 16 vCPUs (Intel Xeon).", "r²SCAN single point, with a search for lower electronic states, in the DFT code, 11 runs (95 to 96 atoms): 343 to 577 s each on 8 vCPUs (AMD EPYC, Intel Xeon).", "PBEsol single point, with a search for lower electronic states, in the DFT code, 3 runs (95 to 96 atoms): 185 to 255 s each on 8 vCPUs (AMD EPYC).", "RPBE single point, with a search for lower electronic states, in the DFT code, 3 runs (95 to 96 atoms): 249 to 290 s each on 8 vCPUs (AMD EPYC, Intel Xeon)."]}